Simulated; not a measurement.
{"formula": "ScSnF7", "space_group": "P2_1", "property": "orbital make-up of the electronic states", "method": {"name": "r²SCAN, with Löwdin's projections of the states", "program": "our DFT code", "known_error": "In our tests on 61 crystals, our DFT code and VASP agreed within 0.05 eV on a centre and 1 point on a share nine times in ten, but another choice of orbitals often changes a share by 10 to 60% of itself, and typically moves a centre by 0.1 eV, or by 0.3 for an early metal's d and 0.7 for a metal's p."}, "notes": ["Our DFT code projects the states on free atoms' orbitals, made orthogonal by Löwdin's method, and our own script averages over energy, so counts and shares are approximate.", "A shell's centre is the mean energy of the middle 80% of its filled states, over all its element's atoms, and its marks are the means around their 10% and 90% points. Its count includes its share of the bonds, so a formally empty shell has one too.", "What a shell has below the lowest energy that is counted, as in the 2s bands of N, O and F, is left out, so its count can be short.", "Energies are from the valence-band top, and states are counted down to −12 eV, or −17 for Sn 5s. A shell may have gaps between its marks, so its centre is a mean and needn't be a level. Weight in a distant band can pull a mark far out, and the centre too.", "The shares of the highest filled and the lowest empty state are means over any states that are degenerate with them. Those within 0.3 eV can differ, since a flatter band nearby can outweigh that state.", "The rest of the states lies in shells that aren't named, such as most elements' outer s, or in no orbital, as between the atoms. Most metals' empty p shells aren't projected on, so their neighbours' counts and shares take in part of that weight.", "The d shell of Sc is wide enough to take in part of the neighbours' states, so its weight in the filled states can be too high.", "These states are calculated without spin–orbit coupling, which would split Sn 5p.", "The remaining notes are on the crystal's structure and ground state.", "The gap of a halide in r²SCAN is typically 25 to 35% too narrow, by our tests."], "values": {"filled_shells": {"Sc 3d": {"electrons_per_atom": 0.9, "centre_eV": -2.69, "lower_mark_eV": -4.1, "upper_mark_eV": -1.4}, "Sn 5s": {"electrons_per_atom": 0.5, "centre_eV": -5.92, "lower_mark_eV": -6.1, "upper_mark_eV": -5.2}, "Sn 5p": {"electrons_per_atom": 0.6, "centre_eV": -3.46, "lower_mark_eV": -4.1, "upper_mark_eV": -1.7}, "F 2p": {"electrons_per_atom": 5.6, "centre_eV": -1.78, "lower_mark_eV": -3.9, "upper_mark_eV": -0.5}}, "shares_within_0.3_eV_of_the_valence_band_top_percent": {"F 2p": 99}, "shares_within_0.3_eV_of_the_conduction_band_bottom_percent": {"Sc 3d": 40, "Sn 5s": 33, "F 2p": 13, "the rest": 14}, "shares_of_the_highest_filled_state_percent": {"F 2p": 100}, "shares_of_the_lowest_empty_state_percent": {"Sn 5s": 44, "F 2p": 16, "Sc 3d": 8, "the rest": 32}}, "structure": {"cell": {"a": 5.666, "b": 5.449, "c": 7.939, "beta": 104.25}, "sites": [["Sc", "2a", 0.1457, 0, 0.1868], ["Sn", "2a", 0.3229, -0.0012, 0.7289], ["F", "2a", 0.0205, 0.2567, 1.0009], ["F", "2a", 0.0421, 0.7745, 0.7009], ["F", "2a", 0.1199, 0.2972, 0.7126], ["F", "2a", 0.2743, 0.9902, 0.4772], ["F", "2a", 0.3831, 0.9777, 0.9811], ["F", "2a", 0.3828, 0.7041, 0.2529], ["F", "2a", 0.4529, 0.2168, 0.2626]], "relaxed_in": "r²SCAN", "starting_structure": "a guess, made by putting other elements into another crystal's structure, and relaxing or resizing it with learned potentials"}, "ground_state": {"method": "r²SCAN", "program": "our DFT code", "energy_above_hull_meV_per_atom": 5, "magnetic_order": "none"}, "notes_on_the_results": {"notes": ["The remaining notes are on the crystal's structure and ground state.", "The crystal lies 5 meV per atom above another structure of this formula, one built by analogy with a form of SmSnF₇, in space group P2_1/c."]}, "run_times": {"this_property": ["Our DFT code, r²SCAN single point with density of states (18 atoms, 100 k-points, 800-point k-mesh for the density of states): 57 s on 16 vCPUs (AMD EPYC)."]}}